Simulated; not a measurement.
{"material": "P6/mmm Li₃N(10-10) on P31c Si₃N₄(10-10)", "family": "junctions of semiconductors and insulators", "design": {"substrate": "Si3N4 P31c", "film": "Li3N", "fit": 1}, "method": "One abrupt interface between two stoichiometric slabs in vacuum, at 0 K, with the film strained to the substrate. Indices are on the axes of each space group's standard setting. Each crystal was relaxed beforehand in r²SCAN+rVV10 in VASP. The learned potential PET-MAD ranked its faces and endings, and with D3 chose the arrangement, and but for magnetic metals and some other magnets set the film's thinning and inner displacements and each slab's far face, which DFT holds as they are. r²SCAN+rVV10 in our DFT code (PAW, 480 eV, dipole correction) relaxed up to 6 Å on each side of the interface, and the same atoms of each slab alone, for up to three pairs of endings. The values are those of the pair with the highest work of separation less the cost of its two cuts, which is the potential's less what the bare slabs gain in DFT. Band edges are those of the unstrained bulk crystals in HSE06, plus any spin–orbit shift from r²SCAN in VASP, lined up by the atoms' potentials in each slab's middle, and followed to the interface along any field there.", "check_against_measurements": {"summary": "The valence offsets were compared with published measurements on 103 pairs, whatever face was measured, and the conduction offsets on 40, many of them derived from measured gaps. They were 0.91 and 0.93 eV off (root mean square). Half of the valence offsets were within 0.38 eV, but 19 missed by over 1 eV, and the worst by 3.9 eV. Sorted afterwards, those with a face that is said to be made neutral by a partly filled plane, or with a warning of a field, did no better than predicting no change, and those with a gap of over 6 eV were about 1.2 eV off. The work and the dipole are unchecked. About a fifth of the library was added after this comparison: most of its magnets, ordered alloys and semimetals, every crystal of over 24 atoms, and those with Pr, Nd or a noble gas.", "properties": {"valence offset": {"bar": "missed, with a mean error in a change of 0.92 eV, against a bar of 0.35 and 1.76 for predicting no change", "least_change_taken_as_resolved": "0.95 eV"}, "conduction offset": {"bar": "missed, with a mean error in a change of 0.70 eV, against a bar of 0.35 and 1.42 for predicting no change", "least_change_taken_as_resolved": "0.95 eV"}}}, "warnings": ["Only those faces of Si₃N₄ that have small cells were tried, so it may have one of lower energy.", "Nothing tests how far the two crystals would react in time, or whether this interface could be grown. Other faces, endings or oxygen contents can give very different values."], "caution": "Some of these results are doubtful; see the notes after them.", "substrate": {"formula": "Si3N4", "space_group": "P31c", "lattice_lengths_A": [7.744, 7.744, 5.614], "face": "(10-10)", "cells_in_the_ending": 1, "outer_planes_before_relaxing": "Si, SiN at 0.7 Å, N₄ at 1.2 Å, Si at 1.7 Å (the cut goes through a plane of Si₂, and leaves it partly filled, with Si)", "on_the_relaxed_bare_face": "each element's outermost atom lies at a depth of 0.0 Å for Si and 0.1 Å for N", "hse06_gap_eV": 6.14, "r2scan_rvv10_gap_without_spin_orbit_coupling_eV": 5.31, "spin_orbit_coupling_included": false, "bare_ionisation_energy_eV": 6.66, "bare_electron_affinity_eV": 0.52}, "film": {"formula": "Li3N", "space_group": "P6/mmm", "lattice_lengths_A": [3.611, 3.611, 3.853], "face": "(10-10)", "cells_in_the_ending": 1, "outer_planes_before_relaxing": "Li, LiN at 1.0 Å, Li at 2.1 Å", "on_the_relaxed_bare_face": "each element's outermost atom lies at a depth of 0.0 Å for Li and 1.0 Å for N", "note": "The lattice lengths are the unstrained crystal's, and the bare levels the strained film's.", "hse06_gap_eV": 2.01, "r2scan_rvv10_gap_without_spin_orbit_coupling_eV": 1.44, "spin_orbit_coupling_included": false, "bare_ionisation_energy_eV": 3.45, "bare_electron_affinity_eV": 1.45}, "fit": "6 cells of Li₃N(10-10) on 2 of Si₃N₄(10-10), with [0001] along [1-210], in 86.9 Å² and 360 atoms; the film is strained by +3.6% and +0.5% in the plane and −0.5% along its normal", "values": {"valence_offset_eV": 1.9, "conduction_offset_eV": -2.23, "work_of_separation_J_per_m2": 3.41, "shortest_distance_across_A": 1.66, "interface_dipole_eV": -1.3, "alignment": "straddling (type I), with the lower conduction edge in Li₃N and the higher valence edge in Li₃N"}, "standard_errors": {}, "definitions": {"valence_offset_eV": "The film's valence edge less the substrate's.", "conduction_offset_eV": "The film's conduction edge less the substrate's.", "work_of_separation_J_per_m2": "The energy to part the interface into two relaxed slabs, with the film still strained.", "shortest_distance_across_A": "The shortest distance between an atom of the substrate and one of the film.", "interface_dipole_eV": "How far joining raises the film's levels against the substrate's, from where a common vacuum level puts them."}, "search": ["the learned potential PET-MAD, with D3's dispersion, relaxed 32 placings of 2 pairs of endings, and has a work of separation of 3.50 J/m² for this one", "Si₃N₄ ends, before relaxing and in one cell of its face, in Si, SiN at 0.7 Å, N₄ at 1.2 Å, Si at 1.7 Å (the cut goes through a plane of Si₂, and leaves it partly filled, with Si)", "Li₃N ends, before relaxing and in one cell of its face, in Li, LiN at 1.0 Å, Li at 2.1 Å"], "other_endings": [], "bonding": "shortest distance across 1.66 Å (N–Si, the film's atom first); contacts within 1.17 times their covalent radii and 0.7 Å of both atoms' shortest: N–Si 3.5 per nm² at 1.66–1.68 Å, Li–N 13.8 per nm² at 1.90–2.22 Å, Li–Si 2.3 per nm² at 2.63–2.65 Å", "structure": {"cell_A": [[0.0, 7.744, 0.0], [-11.227, 0.0, 0.0], [0.0, 0.0, 57.6]], "symbols": "Si Si N N N N N Si Si Si Si N N N N N N Si Si Si Si N N N N N Si Si Si Si N N N N N Si Si Si Si N N N N N N Si Si Si Si N N N N N Si Si Si Si N N N N N Si Si Si Si N N N N N N Si Si Si Si N N N N N Si Si Si Si N N N N N Si Si Si Si N N N N N N Si Si Si Si N N N N N Si Si Si Si N N N N N Si Si Si Si N N N N N N Si Si Si Si N N N N N Si Si Si Si N N N N N Si Si Si Si N N N N N N Si Si Si Si N N N N N Si Si Li Li N Li Li Li N Li Li Li N Li Li Li N Li Li Li N Li Li Li N Li Li Li N Li Li Li N Li Li Li N Li Li Li N Li Li Li N Li Li Li N Li Li Li N Li Li Li N Li Li Li N Li Li Li N Li Li Li N Li Li Li N Li Li Li N Li Li Li N Li Li Li N Li Li Li N Li Li Li N Li Li Li N Li Li Li N Li Li Li N Li Li Li N Li Li Li N Li Li Li N Li Li Li N Li Li Li N Li Li Li N Li Li Li N Li Li Li N Li Li Li N Li Li Li N Li Li Li N Li Li Li N Li Li Li N Li Li Li N Li Li Li N Li Li Li N Li Li Li N Li Li Li N Li Li Li N Li Li Li N Li Li Li N Li Li Li N Li", "substrate_atoms": 168, "positions_from_the_learned_potential_A": [[-0.04, 0.75, 7.0], [-2.97, 2.34, 7.62], [-4.02, 1.05, 7.14], [-1.34, 1.63, 7.47], [-3.43, 3.83, 7.28], [-5.53, 6.88, 7.49], [-2.66, 6.31, 7.85], [-3.93, 7.31, 8.1], [-1.16, 6.42, 8.61], [-1.21, 1.58, 9.29], [-2.96, 4.72, 8.59], [-1.27, 4.86, 9.29], [-2.72, 2.3, 9.44], [-4.03, 7.73, 9.77], [-1.15, 7.7, 9.78], [-5.45, 2.43, 9.78], [-4.15, 4.97, 9.9], [-0.03, 4.11, 10.22], [-4.01, 1.61, 10.3], [-4.0, 6.41, 10.85], [-1.17, 7.4, 11.46], [-5.39, 6.51, 11.88], [-2.6, 6.5, 11.85], [-0.32, 3.87, 11.95], [-4.08, 1.69, 12.02], [-1.28, 1.16, 12.33], [-0.0, 2.3, 12.6], [-0.0, 5.22, 12.98], [-2.81, 1.35, 13.15], [-2.81, 6.17, 13.53], [-4.08, 5.03, 13.8], [-1.28, 5.56, 14.11], [-3.12, 7.74, 14.18], [-5.4, 2.66, 14.28], [-2.59, 2.63, 14.31], [-3.97, 3.56, 14.72], [-1.17, 2.56, 15.3], [-1.17, 5.5, 15.84], [-2.81, 0.22, 15.87], [-1.28, 1.03, 16.11], [-2.59, 6.32, 16.4], [-3.97, 3.87, 16.42], [-1.16, 3.87, 16.42], [-5.4, 6.32, 16.44], [-4.08, 1.03, 16.72], [-0.0, 0.22, 16.97], [-3.97, 5.5, 17.0], [-3.97, 2.56, 17.54], [-1.17, 3.56, 18.12], [-5.4, 2.63, 18.53], [-2.59, 2.66, 18.55], [-0.32, 0.0, 18.65], [-4.08, 5.56, 18.73], [-1.28, 5.03, 19.03], [-0.0, 6.17, 19.3], [-0.0, 1.35, 19.69], [-2.81, 5.22, 19.85], [-2.81, 2.3, 20.24], [-4.08, 1.16, 20.51], [-1.27, 1.71, 20.81], [-3.16, 3.87, 20.9], [-5.39, 6.5, 20.99], [-2.57, 6.49, 21.0], [-3.96, 7.4, 21.37], [-1.16, 6.44, 22.02], [-1.11, 1.66, 22.52], [-2.8, 4.11, 22.57], [-1.28, 4.92, 22.86], [-2.55, 2.47, 23.1], [-3.93, 7.7, 23.05], [-1.18, 0.04, 23.11], [-5.43, 2.27, 23.34], [-4.0, 4.85, 23.6], [-0.04, 4.09, 23.82], [-3.89, 1.56, 23.59], [-3.91, 6.46, 24.22], [-1.11, 7.45, 24.8], [-5.46, 6.31, 25.03], [-2.69, 6.82, 25.36], [-0.59, 3.75, 25.38], [-4.04, 1.64, 25.37], [-1.28, 1.05, 25.95], [-0.1, 2.4, 26.28], [-2.94, 0.59, 26.3], [-5.66, 0.75, 7.0], [-8.59, 2.34, 7.62], [-9.63, 1.05, 7.14], [-6.95, 1.63, 7.47], [-9.04, 3.83, 7.28], [-11.15, 6.88, 7.49], [-8.28, 6.31, 7.85], [-9.55, 7.31, 8.1], [-6.77, 6.42, 8.61], [-6.82, 1.58, 9.29], [-8.57, 4.72, 8.59], [-6.88, 4.86, 9.29], [-8.33, 2.3, 9.44], [-9.64, 7.73, 9.77], [-6.77, 7.7, 9.78], [-11.06, 2.43, 9.78], [-9.76, 4.97, 9.9], [-5.64, 4.11, 10.22], [-9.63, 1.61, 10.3], [-9.61, 6.41, 10.85], [-6.79, 7.4, 11.46], [-11.0, 6.51, 11.88], [-8.21, 6.5, 11.85], [-5.93, 3.87, 11.95], [-9.7, 1.69, 12.02], [-6.89, 1.16, 12.33], [-5.61, 2.3, 12.6], [-5.61, 5.22, 12.98], [-8.42, 1.35, 13.15], [-8.42, 6.17, 13.53], [-9.7, 5.03, 13.8], [-6.89, 5.56, 14.11], [-8.74, 7.74, 14.18], [-11.01, 2.66, 14.28], [-8.2, 2.63, 14.31], [-9.59, 3.56, 14.72], [-6.78, 2.56, 15.3], [-6.78, 5.5, 15.84], [-8.42, 0.22, 15.87], [-6.89, 1.03, 16.11], [-8.2, 6.32, 16.4], [-9.58, 3.87, 16.42], [-6.78, 3.87, 16.42], [-11.01, 6.32, 16.44], [-9.7, 1.03, 16.72], [-5.61, 0.22, 16.97], [-9.59, 5.5, 17.0], [-9.59, 2.56, 17.54], [-6.78, 3.56, 18.12], [-11.01, 2.63, 18.53], [-8.2, 2.66, 18.55], [-5.93, 0.0, 18.65], [-9.7, 5.56, 18.73], [-6.89, 5.03, 19.03], [-5.61, 6.17, 19.3], [-5.61, 1.35, 19.69], [-8.42, 5.22, 19.85], [-8.42, 2.3, 20.24], [-9.7, 1.16, 20.51], [-6.87, 1.72, 20.82], [-8.7, 3.88, 20.93], [-11.0, 6.53, 21.0], [-8.21, 6.51, 20.98], [-9.59, 7.44, 21.43], [-6.8, 6.43, 21.95], [-6.8, 1.62, 22.53], [-8.41, 4.09, 22.63], [-6.91, 4.99, 22.91], [-8.19, 2.44, 23.17], [-9.59, 0.01, 23.12], [-6.82, 7.73, 23.04], [-10.98, 2.48, 23.13], [-9.66, 4.85, 23.59], [-5.7, 4.7, 24.13], [-9.62, 1.63, 23.74], [-9.66, 6.44, 24.29], [-6.81, 7.3, 24.68], [-11.05, 6.52, 25.19], [-8.32, 6.79, 25.37], [-6.19, 3.75, 25.4], [-9.68, 1.67, 25.53], [-6.76, 1.0, 25.68], [-5.71, 2.21, 25.1], [-8.44, 0.64, 26.27], [-7.69, 7.44, 50.6], [-9.56, 5.5, 49.63], [-9.56, 7.44, 49.56], [-0.21, 7.44, 48.5], [-9.57, 7.44, 47.53], [-7.69, 5.5, 46.47], [-7.69, 7.44, 46.47], [-9.56, 7.44, 45.43], [-7.69, 7.44, 44.44], [-9.56, 5.5, 43.38], [-9.56, 7.44, 43.38], [-0.2, 7.44, 42.32], [-9.56, 7.44, 41.32], [-7.69, 5.5, 40.27], [-7.69, 7.44, 40.27], [-9.56, 7.44, 39.21], [-7.69, 7.44, 38.21], [-9.56, 5.5, 37.16], [-9.56, 7.44, 37.16], [-0.2, 7.44, 36.1], [-9.56, 7.44, 35.1], [-7.69, 5.5, 34.04], [-7.69, 7.44, 34.04], [-9.56, 7.44, 32.99], [-7.69, 7.44, 31.99], [-9.69, 5.45, 31.03], [-9.57, 7.37, 31.03], [-0.35, 6.97, 30.03], [-9.79, 7.22, 29.05], [-8.14, 5.91, 27.41], [-8.45, 0.43, 27.92], [-10.74, 7.28, 26.9], [-7.69, 3.56, 50.6], [-9.56, 1.63, 49.63], [-9.56, 3.57, 49.56], [-0.21, 3.56, 48.5], [-9.57, 3.57, 47.53], [-7.69, 1.63, 46.47], [-7.69, 3.57, 46.47], [-9.56, 3.57, 45.43], [-7.69, 3.57, 44.44], [-9.56, 1.63, 43.38], [-9.56, 3.57, 43.38], [-0.2, 3.57, 42.32], [-9.56, 3.57, 41.32], [-7.69, 1.63, 40.27], [-7.69, 3.57, 40.27], [-9.56, 3.57, 39.21], [-7.69, 3.57, 38.21], [-9.56, 1.63, 37.16], [-9.56, 3.57, 37.16], [-0.2, 3.57, 36.1], [-9.56, 3.57, 35.1], [-7.69, 1.63, 34.04], [-7.69, 3.57, 34.04], [-9.56, 3.57, 32.99], [-7.69, 3.57, 31.99], [-9.56, 1.56, 31.04], [-9.65, 3.48, 31.06], [-0.11, 3.17, 29.86], [-9.49, 2.18, 28.32], [-7.21, 2.12, 28.01], [-7.73, 4.02, 27.97], [-8.08, 3.72, 26.05], [-0.2, 7.44, 50.6], [-2.07, 5.5, 49.63], [-2.07, 7.44, 49.56], [-3.95, 7.44, 48.5], [-2.08, 7.44, 47.53], [-0.2, 5.5, 46.47], [-0.2, 7.44, 46.47], [-2.07, 7.44, 45.43], [-0.2, 7.44, 44.44], [-2.07, 5.5, 43.38], [-2.07, 7.44, 43.38], [-3.94, 7.44, 42.32], [-2.07, 7.44, 41.32], [-0.2, 5.5, 40.27], [-0.2, 7.44, 40.27], [-2.07, 7.44, 39.21], [-0.2, 7.44, 38.21], [-2.07, 5.5, 37.16], [-2.07, 7.44, 37.16], [-3.94, 7.44, 36.1], [-2.07, 7.44, 35.1], [-0.2, 5.5, 34.04], [-0.2, 7.44, 34.04], [-2.07, 7.44, 32.99], [-0.2, 7.44, 31.99], [-2.04, 5.45, 31.02], [-2.05, 7.46, 30.99], [-3.24, 0.72, 29.76], [-2.16, 6.58, 28.77], [-10.41, 4.57, 28.19], [-0.28, 6.27, 28.29], [-0.64, 5.34, 26.5], [-0.2, 3.56, 50.6], [-2.07, 1.63, 49.63], [-2.07, 3.57, 49.56], [-3.95, 3.56, 48.5], [-2.08, 3.57, 47.53], [-0.2, 1.63, 46.47], [-0.2, 3.57, 46.47], [-2.07, 3.57, 45.43], [-0.2, 3.57, 44.44], [-2.07, 1.63, 43.38], [-2.07, 3.57, 43.38], [-3.94, 3.57, 42.32], [-2.07, 3.57, 41.32], [-0.2, 1.63, 40.27], [-0.2, 3.57, 40.27], [-2.07, 3.57, 39.21], [-0.2, 3.57, 38.21], [-2.07, 1.63, 37.16], [-2.07, 3.57, 37.16], [-3.94, 3.57, 36.1], [-2.07, 3.57, 35.1], [-0.2, 1.63, 34.04], [-0.2, 3.57, 34.04], [-2.07, 3.57, 32.99], [-0.2, 3.57, 31.99], [-1.82, 1.65, 31.21], [-2.04, 3.52, 30.99], [-3.85, 3.87, 29.89], [-1.93, 3.89, 28.54], [-1.02, 0.91, 28.15], [-0.09, 2.66, 27.95], [-2.65, 3.5, 25.44], [-3.94, 7.44, 50.6], [-5.81, 5.5, 49.63], [-5.82, 7.44, 49.56], [-7.7, 7.44, 48.5], [-5.83, 7.44, 47.53], [-3.94, 5.5, 46.47], [-3.94, 7.44, 46.47], [-5.82, 7.44, 45.43], [-3.94, 7.44, 44.44], [-5.82, 5.5, 43.38], [-5.82, 7.44, 43.38], [-7.69, 7.44, 42.32], [-5.82, 7.44, 41.32], [-3.94, 5.5, 40.27], [-3.94, 7.44, 40.27], [-5.82, 7.44, 39.21], [-3.94, 7.44, 38.21], [-5.82, 5.5, 37.16], [-5.82, 7.44, 37.16], [-7.69, 7.44, 36.1], [-5.82, 7.44, 35.1], [-3.94, 5.5, 34.04], [-3.94, 7.44, 34.04], [-5.82, 7.44, 32.99], [-3.94, 7.44, 31.99], [-5.89, 5.56, 31.18], [-5.87, 7.49, 30.94], [-7.65, 7.6, 29.75], [-4.93, 6.94, 29.29], [-3.51, 5.8, 26.96], [-3.58, 0.31, 27.83], [-5.36, 7.7, 26.77], [-3.94, 3.56, 50.6], [-5.81, 1.63, 49.63], [-5.82, 3.57, 49.56], [-7.7, 3.56, 48.5], [-5.83, 3.57, 47.53], [-3.94, 1.63, 46.47], [-3.94, 3.57, 46.47], [-5.82, 3.57, 45.43], [-3.94, 3.57, 44.44], [-5.82, 1.63, 43.38], [-5.82, 3.57, 43.38], [-7.69, 3.57, 42.32], [-5.82, 3.57, 41.32], [-3.94, 1.63, 40.27], [-3.94, 3.57, 40.27], [-5.82, 3.57, 39.21], [-3.94, 3.57, 38.21], [-5.82, 1.63, 37.16], [-5.82, 3.57, 37.16], [-7.69, 3.57, 36.1], [-5.82, 3.57, 35.1], [-3.94, 1.63, 34.04], [-3.94, 3.57, 34.04], [-5.82, 3.57, 32.99], [-3.94, 3.57, 31.99], [-5.83, 1.72, 30.92], [-5.73, 3.66, 31.07], [-8.32, 3.87, 29.74], [-6.06, 4.07, 29.2], [-4.07, 2.43, 27.67], [-3.93, 4.29, 27.98], [-5.75, 4.48, 27.05]], "relaxed_positions_A": [[-0.04, 0.75, 7.0], [-2.97, 2.34, 7.62], [-4.02, 1.05, 7.14], [-1.34, 1.63, 7.47], [-3.43, 3.83, 7.28], [-5.53, 6.88, 7.49], [-2.66, 6.31, 7.85], [-3.93, 7.31, 8.1], [-1.16, 6.42, 8.61], [-1.21, 1.58, 9.29], [-2.96, 4.72, 8.59], [-1.27, 4.86, 9.29], [-2.72, 2.3, 9.44], [-4.03, 7.73, 9.77], [-1.15, 7.7, 9.78], [-5.45, 2.43, 9.78], [-4.15, 4.97, 9.9], [-0.03, 4.11, 10.22], [-4.01, 1.61, 10.3], [-4.0, 6.41, 10.85], [-1.17, 7.4, 11.46], [-5.39, 6.51, 11.88], [-2.6, 6.5, 11.85], [-0.32, 3.87, 11.95], [-4.08, 1.69, 12.02], [-1.28, 1.16, 12.33], [-0.0, 2.3, 12.6], [-0.0, 5.22, 12.98], [-2.81, 1.35, 13.15], [-2.81, 6.17, 13.53], [-4.08, 5.03, 13.8], [-1.28, 5.56, 14.11], [-3.12, 7.74, 14.18], [-5.4, 2.66, 14.28], [-2.59, 2.63, 14.31], [-3.97, 3.56, 14.72], [-1.17, 2.56, 15.3], [-1.17, 5.5, 15.84], [-2.81, 0.22, 15.87], [-1.28, 1.03, 16.11], [-2.59, 6.32, 16.4], [-3.97, 3.87, 16.42], [-1.16, 3.87, 16.42], [-5.4, 6.32, 16.44], [-4.08, 1.03, 16.72], [-0.0, 0.22, 16.97], [-3.97, 5.5, 17.0], [-3.97, 2.56, 17.54], [-1.17, 3.56, 18.12], [-5.4, 2.63, 18.53], [-2.59, 2.66, 18.55], [-0.32, 0.0, 18.65], [-4.08, 5.56, 18.73], [-1.28, 5.03, 19.03], [-0.0, 6.17, 19.3], [-0.0, 1.35, 19.69], [-2.81, 5.22, 19.85], [-2.81, 2.3, 20.24], [-4.08, 1.16, 20.51], [-1.28, 1.7, 20.8], [-3.14, 3.87, 20.9], [-5.39, 6.51, 20.98], [-2.57, 6.49, 21.0], [-3.96, 7.4, 21.38], [-1.15, 6.44, 22.02], [-1.1, 1.65, 22.52], [-2.8, 4.13, 22.58], [-1.27, 4.92, 22.87], [-2.54, 2.48, 23.1], [-3.92, 7.7, 23.05], [-1.17, 0.03, 23.11], [-5.45, 2.29, 23.34], [-4.0, 4.88, 23.58], [-0.01, 4.09, 23.82], [-3.91, 1.57, 23.57], [-3.91, 6.48, 24.25], [-1.12, 7.47, 24.82], [-5.46, 6.3, 25.01], [-2.71, 6.87, 25.4], [-0.49, 3.75, 25.39], [-4.02, 1.69, 25.33], [-1.3, 1.14, 25.85], [-0.03, 2.38, 26.31], [-2.94, 0.67, 26.32], [-5.66, 0.75, 7.0], [-8.59, 2.34, 7.62], [-9.63, 1.05, 7.14], [-6.95, 1.63, 7.47], [-9.04, 3.83, 7.28], [-11.15, 6.88, 7.49], [-8.28, 6.31, 7.85], [-9.55, 7.31, 8.1], [-6.77, 6.42, 8.61], [-6.82, 1.58, 9.29], [-8.57, 4.72, 8.59], [-6.88, 4.86, 9.29], [-8.33, 2.3, 9.44], [-9.64, 7.73, 9.77], [-6.77, 7.7, 9.78], [-11.06, 2.43, 9.78], [-9.76, 4.97, 9.9], [-5.64, 4.11, 10.22], [-9.63, 1.61, 10.3], [-9.61, 6.41, 10.85], [-6.79, 7.4, 11.46], [-11.0, 6.51, 11.88], [-8.21, 6.5, 11.85], [-5.93, 3.87, 11.95], [-9.7, 1.69, 12.02], [-6.89, 1.16, 12.33], [-5.61, 2.3, 12.6], [-5.61, 5.22, 12.98], [-8.42, 1.35, 13.15], [-8.42, 6.17, 13.53], [-9.7, 5.03, 13.8], [-6.89, 5.56, 14.11], [-8.74, 7.74, 14.18], [-11.01, 2.66, 14.28], [-8.2, 2.63, 14.31], [-9.59, 3.56, 14.72], [-6.78, 2.56, 15.3], [-6.78, 5.5, 15.84], [-8.42, 0.22, 15.87], [-6.89, 1.03, 16.11], [-8.2, 6.32, 16.4], [-9.58, 3.87, 16.42], [-6.78, 3.87, 16.42], [-11.01, 6.32, 16.44], [-9.7, 1.03, 16.72], [-5.61, 0.22, 16.97], [-9.59, 5.5, 17.0], [-9.59, 2.56, 17.54], [-6.78, 3.56, 18.12], [-11.01, 2.63, 18.53], [-8.2, 2.66, 18.55], [-5.93, 0.0, 18.65], [-9.7, 5.56, 18.73], [-6.89, 5.03, 19.03], [-5.61, 6.17, 19.3], [-5.61, 1.35, 19.69], [-8.42, 5.22, 19.85], [-8.42, 2.3, 20.24], [-9.7, 1.16, 20.51], [-6.88, 1.71, 20.82], [-8.7, 3.88, 20.93], [-11.0, 6.53, 20.99], [-8.21, 6.51, 20.98], [-9.59, 7.44, 21.45], [-6.8, 6.44, 21.97], [-6.81, 1.63, 22.55], [-8.41, 4.1, 22.64], [-6.91, 4.98, 22.92], [-8.2, 2.45, 23.16], [-9.59, 0.01, 23.14], [-6.82, 7.74, 23.07], [-10.97, 2.49, 23.12], [-9.66, 4.89, 23.58], [-5.7, 4.71, 24.16], [-9.62, 1.63, 23.76], [-9.66, 6.47, 24.34], [-6.79, 7.32, 24.73], [-11.03, 6.6, 25.27], [-8.3, 6.81, 25.39], [-6.2, 3.75, 25.44], [-9.66, 1.67, 25.54], [-6.74, 1.0, 25.75], [-5.71, 2.23, 25.12], [-8.45, 0.63, 26.32], [-7.78, 7.3, 50.64], [-9.65, 5.37, 49.66], [-9.65, 7.3, 49.6], [-0.3, 7.3, 48.53], [-9.66, 7.3, 47.56], [-7.78, 5.37, 46.5], [-7.78, 7.3, 46.5], [-9.65, 7.3, 45.47], [-7.78, 7.3, 44.47], [-9.65, 5.37, 43.41], [-9.65, 7.3, 43.41], [-0.29, 7.3, 42.36], [-9.65, 7.3, 41.36], [-7.78, 5.37, 40.3], [-7.78, 7.3, 40.3], [-9.65, 7.3, 39.24], [-7.78, 7.3, 38.25], [-9.65, 5.37, 37.19], [-9.65, 7.3, 37.19], [-0.29, 7.3, 36.13], [-9.65, 7.3, 35.13], [-7.78, 5.37, 34.08], [-7.78, 7.3, 34.08], [-9.65, 7.3, 33.02], [-7.78, 7.3, 32.02], [-9.8, 5.32, 31.0], [-9.67, 7.26, 31.06], [-0.37, 6.94, 30.04], [-9.75, 7.13, 29.1], [-8.24, 5.93, 27.41], [-8.44, 0.42, 27.97], [-11.1, 7.41, 27.14], [-7.78, 3.43, 50.64], [-9.65, 1.49, 49.66], [-9.65, 3.43, 49.6], [-0.3, 3.43, 48.53], [-9.66, 3.43, 47.56], [-7.78, 1.5, 46.5], [-7.78, 3.43, 46.5], [-9.65, 3.43, 45.47], [-7.78, 3.43, 44.47], [-9.65, 1.49, 43.41], [-9.65, 3.43, 43.41], [-0.29, 3.43, 42.36], [-9.65, 3.43, 41.36], [-7.78, 1.49, 40.3], [-7.78, 3.43, 40.3], [-9.65, 3.43, 39.24], [-7.78, 3.43, 38.25], [-9.65, 1.49, 37.19], [-9.65, 3.43, 37.19], [-0.29, 3.43, 36.13], [-9.65, 3.43, 35.13], [-7.78, 1.49, 34.08], [-7.78, 3.43, 34.08], [-9.65, 3.43, 33.02], [-7.78, 3.43, 32.02], [-9.61, 1.43, 31.1], [-9.68, 3.36, 31.06], [-0.09, 3.11, 29.93], [-9.53, 2.1, 28.52], [-7.3, 2.2, 28.03], [-7.91, 4.06, 27.99], [-8.14, 3.69, 26.06], [-0.29, 7.3, 50.64], [-2.16, 5.37, 49.66], [-2.16, 7.3, 49.6], [-4.04, 7.3, 48.53], [-2.17, 7.3, 47.56], [-0.29, 5.37, 46.5], [-0.29, 7.3, 46.5], [-2.16, 7.3, 45.47], [-0.29, 7.3, 44.47], [-2.16, 5.37, 43.41], [-2.16, 7.3, 43.41], [-4.03, 7.3, 42.36], [-2.16, 7.3, 41.36], [-0.29, 5.37, 40.3], [-0.29, 7.3, 40.3], [-2.16, 7.3, 39.24], [-0.29, 7.3, 38.25], [-2.16, 5.37, 37.19], [-2.16, 7.3, 37.19], [-4.03, 7.3, 36.13], [-2.16, 7.3, 35.13], [-0.29, 5.37, 34.08], [-0.29, 7.3, 34.08], [-2.16, 7.3, 33.02], [-0.29, 7.3, 32.02], [-2.11, 5.37, 30.97], [-2.18, 7.36, 30.95], [-3.83, 0.48, 29.87], [-2.14, 6.86, 28.84], [-10.14, 4.44, 28.26], [-0.33, 6.0, 28.39], [-0.44, 5.28, 26.52], [-0.29, 3.43, 50.64], [-2.16, 1.49, 49.66], [-2.16, 3.43, 49.6], [-4.04, 3.43, 48.53], [-2.17, 3.43, 47.56], [-0.29, 1.5, 46.5], [-0.29, 3.43, 46.5], [-2.16, 3.43, 45.47], [-0.29, 3.43, 44.47], [-2.16, 1.49, 43.41], [-2.16, 3.43, 43.41], [-4.03, 3.43, 42.36], [-2.16, 3.43, 41.36], [-0.29, 1.49, 40.3], [-0.29, 3.43, 40.3], [-2.16, 3.43, 39.24], [-0.29, 3.43, 38.25], [-2.16, 1.49, 37.19], [-2.16, 3.43, 37.19], [-4.03, 3.43, 36.13], [-2.16, 3.43, 35.13], [-0.29, 1.49, 34.08], [-0.29, 3.43, 34.08], [-2.16, 3.43, 33.02], [-0.29, 3.43, 32.02], [-2.0, 1.51, 31.18], [-2.08, 3.4, 30.96], [-3.76, 3.71, 29.88], [-1.47, 4.34, 28.63], [-1.64, 1.57, 28.55], [-0.08, 2.62, 27.97], [-2.24, 2.95, 25.1], [-4.03, 7.3, 50.64], [-5.9, 5.37, 49.66], [-5.91, 7.3, 49.6], [-7.79, 7.3, 48.53], [-5.92, 7.3, 47.56], [-4.03, 5.37, 46.5], [-4.03, 7.3, 46.5], [-5.91, 7.3, 45.47], [-4.03, 7.3, 44.47], [-5.91, 5.37, 43.41], [-5.91, 7.3, 43.41], [-7.78, 7.3, 42.36], [-5.91, 7.3, 41.36], [-4.03, 5.37, 40.3], [-4.03, 7.3, 40.3], [-5.91, 7.3, 39.24], [-4.03, 7.3, 38.25], [-5.91, 5.37, 37.19], [-5.91, 7.3, 37.19], [-7.78, 7.3, 36.13], [-5.91, 7.3, 35.13], [-4.03, 5.37, 34.08], [-4.03, 7.3, 34.08], [-5.91, 7.3, 33.02], [-4.03, 7.3, 32.02], [-6.05, 5.42, 31.27], [-5.8, 7.34, 30.89], [-7.5, 7.5, 29.71], [-4.75, 6.12, 29.44], [-3.43, 5.63, 26.93], [-3.47, 0.65, 27.9], [-5.4, 7.82, 27.27], [-4.03, 3.43, 50.64], [-5.9, 1.49, 49.66], [-5.91, 3.43, 49.6], [-7.79, 3.43, 48.53], [-5.92, 3.43, 47.56], [-4.03, 1.5, 46.5], [-4.03, 3.43, 46.5], [-5.91, 3.43, 45.47], [-4.03, 3.43, 44.47], [-5.91, 1.49, 43.41], [-5.91, 3.43, 43.41], [-7.78, 3.43, 42.36], [-5.91, 3.43, 41.36], [-4.03, 1.49, 40.3], [-4.03, 3.43, 40.3], [-5.91, 3.43, 39.24], [-4.03, 3.43, 38.25], [-5.91, 1.49, 37.19], [-5.91, 3.43, 37.19], [-7.78, 3.43, 36.13], [-5.91, 3.43, 35.13], [-4.03, 1.49, 34.08], [-4.03, 3.43, 34.08], [-5.91, 3.43, 33.02], [-4.03, 3.43, 32.02], [-5.95, 1.59, 30.98], [-5.9, 3.52, 31.09], [-8.22, 3.81, 29.86], [-6.02, 4.01, 29.22], [-4.02, 2.82, 27.55], [-4.31, 4.61, 28.24], [-5.99, 4.63, 27.11]], "largest_force_eV_per_A": 0.039}, "notes_on_the_results": {"warnings": ["Alone, the slab of Si₃N₄ has states deep in its gap, as a face that isn't fully reconstructed does. Its bare levels, the dipole and the work may therefore be far from a real surface's, and so may the line-up where the crystals hardly bond.", "The joined cell has rearranged, moving an atom of Li in Li₃N by 2.7 Å, and another search could end elsewhere.", "The crystals have begun to react or mix, and the values include that. These atoms have lost at least half of their shortest bonds to their own crystal, and are bonded to the other: 3 Li of Li₃N (from N to N)."]}, "run_times": ["structure search with the learned potential PET-MAD and D3 (360 atoms): 2,118 s on 16 vCPUs (AMD EPYC).", "r²SCAN+rVV10 potentials and edges of a bulk crystal in our DFT code, 2 runs (4 to 28 atoms): 4 to 8 s each on 16 vCPUs (AMD EPYC).", "HSE06 band edges of a bulk crystal in our DFT code, 2 runs (4 to 28 atoms): 6 to 12 s each on 16 vCPUs (AMD EPYC).", "r²SCAN+rVV10 relaxation of a slab in our DFT code, 3 runs (168 to 360 atoms): 59 to 909 s each on 16 vCPUs (AMD EPYC, Intel Xeon).", "r²SCAN+rVV10 single point of a slab in our DFT code, 3 runs (168 to 360 atoms): 45 to 312 s each on 16 vCPUs (AMD EPYC)."]}